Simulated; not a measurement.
{"series": "Adsorption of Ta(NtBu)(NEt2)3 on bixbyite In₂O₃(111)", "what_changes": "how the surface is ended", "about": "These values are gathered from the members' own records, and the series may have further members that aren't given here. A pair of members is compared in the methods that have both. The methods disagree on it if two put it in opposite orders, each by more than any stated margin, and it's otherwise too close to tell if one is within that margin. Signs are counted likewise. A percentage is null where the mean size is within the margin. Agreement between methods doesn't show that they're right.", "quantities": [{"quantity": "adsorption energy, in eV", "methods_and_checks": ["Plane-wave PAW DFT, with one adsorbate in a periodic slab's cell. A learned potential proposed the poses, r²SCAN+rVV10 relaxed the best, and the other functionals took its lowest structure, which they relaxed again on metals and left as it was elsewhere, so another form may be lower in them. Each value is for the lowest structure found in which the adsorbate stays whole, counted from the clean slab and the free adsorbate, and is negative for binding. A member that reacted in every start, or in effect in its lowest structure, is missing. Reactions weren't searched for and no barrier was calculated, so a member with no remark on a lower product may be only metastable too. Members can also differ in their cell, as each one's coverage shows, and unlike surfaces in their slab's thickness and in how fully they're ended."], "members": [{"member": "bare bixbyite In₂O₃(111)", "note": "0.6 per nm²; Ta bonded to the surface's O at 2.31 Å; its class is unchecked against measurements", "r²SCAN+rVV10": -2.64, "rev-vdW-DF2": -1.84, "RPBE-D3": -1.74, "HSE06-D3": -2.67, "ωB97M-V": -2.81}, {"member": "fluorinated bixbyite In₂O₃(111), with 3.4 bridging F per nm²", "note": "0.6 per nm²; Ta bonded to the surface's F at 2.16 Å, with 1 In–F bond of the slab opened; its class is unchecked against measurements", "r²SCAN+rVV10": -1.83, "rev-vdW-DF2": -1.16, "RPBE-D3": -0.96, "HSE06-D3": -1.8, "ωB97M-V": -1.99}, {"member": "hydroxylated bixbyite In₂O₃(111), with 3.4 bridging OH per nm²", "note": "0.6 per nm²; hydrogen-bonded; its class is unchecked against measurements", "r²SCAN+rVV10": -1.58, "rev-vdW-DF2": -1.21, "RPBE-D3": -1.35, "HSE06-D3": -1.69, "ωB97M-V": -1.6}], "agreement": {"margin": 0.05, "all methods": {"on_each_member's_sign": {"agree": 3, "disagree": 0}, "on_each_pair's_order": {"agree": 2, "disagree": 1}}, "rev-vdW-DF2 against r²SCAN+rVV10": {"on_each_member's_sign": {"agree": 3, "disagree": 0}, "on_each_pair's_order": {"agree": 2, "disagree": 0, "too_close_to_tell": 1}, "mean_difference": 0.613, "mean_absolute_difference_as_percent_of_the_mean_size": 30.4, "mean_absolute_difference_in_changes_between_members_as_percent_of_their_mean_size": 40.6}, "RPBE-D3 against r²SCAN+rVV10": {"on_each_member's_sign": {"agree": 3, "disagree": 0}, "on_each_pair's_order": {"agree": 2, "disagree": 1}, "mean_difference": 0.667, "mean_absolute_difference_as_percent_of_the_mean_size": 33.1, "mean_absolute_difference_in_changes_between_members_as_percent_of_their_mean_size": 63.2}, "HSE06-D3 against r²SCAN+rVV10": {"on_each_member's_sign": {"agree": 3, "disagree": 0}, "on_each_pair's_order": {"agree": 3, "disagree": 0}, "mean_difference": -0.0367, "mean_absolute_difference_as_percent_of_the_mean_size": 2.8, "mean_absolute_difference_in_changes_between_members_as_percent_of_their_mean_size": 13.2}, "ωB97M-V against r²SCAN+rVV10": {"on_each_member's_sign": {"agree": 3, "disagree": 0}, "on_each_pair's_order": {"agree": 3, "disagree": 0}, "mean_difference": -0.117, "mean_absolute_difference_as_percent_of_the_mean_size": 5.8, "mean_absolute_difference_in_changes_between_members_as_percent_of_their_mean_size": 14.2}}}]}